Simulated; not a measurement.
{"title": "Diffusion of Cr through Ti₂AlC, as an interstitial", "series": ["Cr in conducting carbides, between the sites", "Guests in Ti₂AlC, between the sites"], "method": "Plane-wave PAW DFT in our DFT code, in a neutral periodic cell of the ideal crystal, of fixed size, at 0 K, with no zero-point energy or spin–orbit coupling. The learned potential PET-OMat-S 1.0 proposed starting structures, and gives none of the values. r²SCAN relaxed them with quicker settings: a 2×2×2 k-mesh, a smearing of 0.2 eV, coarser grids, larger cores for a host's late metals, and plane waves that fade out around 390 eV. r²SCAN's energies are single points at those structures, on a 6×6×5 mesh (interpolated from a coarser one) with that cutoff at 510 eV and a search for lower electronic and magnetic states, and are extrapolated from a smearing of 0.1 eV to none. PBEsol, RPBE and optB86b-vdW gave single points on the coarse mesh, with spin only where r²SCAN has moments and with those structures stretched to each one's own lattice, and take r²SCAN's correction for the mesh.", "search": "The potential found 17 forms and tried 60 paths between them. r²SCAN then made 20 relaxations, screened the saddles that could matter by single points, and made 17 climbing-image elastic bands, from bent starts. No saddle's vibrations were calculated. The search lets the guest push out a host atom that stays near, but adds no other defect to the ideal crystal. This is diffusion through the perfect lattice, while in a real film grain boundaries are often much faster.", "definitions": "The migration barrier is the highest saddle of the lowest path found on which the guest can travel without end, over the defect's lowest form. The highest saddle over the guest's own element is the solution energy plus the barrier. The guest comes from body-centred cubic Cr, begun antiferromagnetic, whose atoms' moments, in μB, are 2.5 in r²SCAN, 0.0 in PBEsol, 1.4 in RPBE and 0.8 in optB86b-vdW. The host's formation energy takes its carbon from diamond. A relaxation volume is by how much the defect would swell the crystal at a fixed shape (which the bulk modulus also assumes), and directions are on the conventional cell's three axes.", "known_errors": "Interstitials' barriers in compounds haven't been checked against measurements. In tests, a final mesh 1.6 times as dense moved 9 barriers by 0.01 eV on average (0.4% of their size, and 0.03 eV at most), and 21 vacancies' formation energies by 0.03 eV on average (1.4% of their size, and 0.13 eV at most). Cells of twice the size moved 14 barriers by 0.09 eV on average (3.0% of their size, and 0.39 eV at most), and 12 vacancies' formation energies by 0.07 eV on average (2.3% of their size, and 0.29 eV at most). VASP in our DFT code's place moved 7 barriers by 0.01 eV on average (0.3% of their size, and 0.02 eV at most), and 4 vacancies' formation energies by 0.01 eV on average (0.3% of their size, and 0.02 eV at most). The search can miss a lower path or form. Of 53 routes that a test searched again, twice as hard and with other potentials, 4 ended with a saddle or a resting form over 0.1 eV lower, and 2 with one that much higher, by up to 23% of the barrier. ", "host": {"name": "Ti₂AlC", "structure": "layered MAX phase", "space_group": "P6_3/mmc (194)", "r²SCAN lattice constants, Å": [3.055, 3.055, 13.717], "r²SCAN bulk modulus, GPa": 147, "supercell": "128 sites, at least 12.22 Å from their images", "formation energy, eV per atom": {"r²SCAN": -0.83, "PBEsol": -0.77, "RPBE": -0.74, "optB86b-vdW": -0.77}, "r²SCAN mean Bader charges, e": {"Ti": 1.45, "Al": -0.82, "C": -2.07}}, "values": {"migration barrier, eV": {"r²SCAN": 0.24, "PBEsol": 0.28, "RPBE": 0.23, "optB86b-vdW": 0.27}, "solution energy, eV": {"r²SCAN": 2.0, "PBEsol": 2.36, "RPBE": 2.1, "optB86b-vdW": 2.23}, "highest saddle over the guest's own element, eV": {"r²SCAN": 2.24, "PBEsol": 2.64, "RPBE": 2.33, "optB86b-vdW": 2.49}, "directions": "That barrier is for travel within the (0 0 1) plane or any equivalent.", "migration barrier in all three dimensions (an upper bound), eV": {"r²SCAN": 5.35, "PBEsol": 4.48, "RPBE": 4.6, "optB86b-vdW": 4.48}, "agreement": "r²SCAN, PBEsol, RPBE and optB86b-vdW put the migration barrier from 0.23 to 0.28 eV, a spread of 21% of r²SCAN's value."}, "rates": {"about": "Each is log₁₀ of a rate in s⁻¹, as ν exp(−E/kT) with that functional's energy. ν is 2.3 THz, the frequency in a sine-shaped well of the limiting hop's r²SCAN height, length and mass. That leaves out the entropy and the number of equivalent hops, which can add two or more decades, and an error of 0.1 eV is 0.75 decades at 400 °C. Where the barrier is under a few kT, this law doesn't hold.", "one interstitial's passages over the highest saddle": {"100 °C": {"r²SCAN": 9.1, "PBEsol": 8.5, "RPBE": 9.3, "optB86b-vdW": 8.7}, "400 °C": {"r²SCAN": 10.6, "PBEsol": 10.2, "RPBE": 10.6, "optB86b-vdW": 10.4}, "800 °C": {"r²SCAN": 11.2, "PBEsol": 11.0, "RPBE": 11.3, "optB86b-vdW": 11.1}}}, "the lowest form, in r²SCAN": {"form": "The guest lies off the sites, 1.07 Å from the nearest. Empty or shared site: Al (1.1 Å from the guest). An atom of Al lies off the sites, 2.38 Å from the guest.", "guest's nearest atoms' distances, Å": {"Al": [2.38, 2.44, 2.64, 2.82], "Ti": [2.61, 2.61, 2.95, 2.95]}, "guest's moment, μB": 3.15, "relaxation volume, Å³": 11.3, "atoms around the guest (x y z from it, Å)": "Al 1.61 -1.75 0.00; Al -1.40 2.00 0.00; Ti -1.21 -0.12 -2.31; Ti -1.21 -0.12 2.31; Al 1.99 1.74 0.00; Al -2.65 -0.97 0.00; Ti 1.89 -0.12 2.26; Ti 1.89 -0.12 -2.26; Ti 0.34 2.48 -2.25; Ti 0.34 2.48 2.25"}, "the highest saddle, in r²SCAN": {"on a hop in which": "an atom of Al moves 1.53 Å, the guest moves 1.43 Å and an atom of Al moves 1.36 Å", "guest's nearest atoms' distances, Å": {"Al": [2.35, 2.36, 2.39], "Ti": [2.82, 2.82, 2.85, 2.85, 2.92, 2.92]}, "guest's Bader charge, e": -1.42, "guest's Bader volume, Å³": 21.8, "guest's moment, μB": 3.3, "relaxation volume, Å³": 13.1, "atoms around the guest (x y z from it, Å)": "Al 1.97 1.29 0.00; Al -2.26 0.66 0.00; Al 0.33 -2.36 0.00; Ti 0.08 1.68 -2.26; Ti 0.08 1.68 2.26; Ti -1.45 -0.98 -2.25; Ti -1.45 -0.98 2.25; Ti 1.61 -0.96 -2.24; Ti 1.61 -0.96 2.24; C 0.07 -0.09 -3.41; C 0.07 -0.09 3.41; Al 0.03 3.47 0.00"}, "path": {"about": "Energies here are r²SCAN's with the quicker settings, over form A, which is the lowest with the final ones. These hops can be repeated without end, and each round advances the guest by 2.65 Å along [1 2 0] on average.", "forms": {"A": {"energy, eV": 0.0, "form": "The guest lies off the sites, 1.07 Å from the nearest. Empty or shared site: Al (1.1 Å from the guest). An atom of Al lies off the sites, 2.38 Å from the guest."}}, "hops": [{"from": "A", "to": "A", "in which": "an atom of Al moves 1.53 Å, the guest moves 1.43 Å and an atom of Al moves 1.36 Å", "top, eV": 0.24}, {"from": "A", "to": "A", "in which": "the guest moves 1.42 Å", "top, eV": 0.14}]}, "run_times": ["r²SCAN relaxation of the perfect supercell, in our DFT code (128 atoms): 74 s on 16 vCPUs (AMD EPYC).", "r²SCAN single points at the full cutoff, on the fine mesh with a search for lower electronic states, and on the coarse mesh, in our DFT code (128 atoms): 568 s on 32 vCPUs (Intel Xeon).", "single points in PBEsol, RPBE, optB86b-vdW, in our DFT code (128 atoms): 221 s on 8 vCPUs (AMD EPYC).", "relaxations of a reference crystal or molecule in each functional, in our DFT code, 10 runs (1 to 8 atoms): 5 to 60 s each on 8 vCPUs (AMD EPYC, Intel Xeon).", "a search for forms and paths with the learned potential PET-OMat-S 1.0, which only proposes structures (129 atoms): 1,044 s on 8 vCPUs (Intel Xeon).", "a stretch of the search for the lowest path, which is many r²SCAN relaxations and elastic bands, in our DFT code (129 atoms): 1,866 s on one H100.", "r²SCAN single points at the full cutoff, on the fine mesh with a search for lower electronic states, and on the coarse mesh, in our DFT code, 6 runs (129 atoms): 35 to 46 s each on one H100.", "single points in PBEsol, RPBE, optB86b-vdW, in our DFT code (129 atoms): 146 s on one H100."]}